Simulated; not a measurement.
{"series": "Thermal ALD on W(110) with (CH3)2NNH2", "what_changes": "the metal's precursor", "about": "These values are gathered from the members' own records, and the series may have further members that aren't given here. A pair of members is compared in the methods that have both. The methods disagree on it if two put it in opposite orders, each by more than any stated margin, and it's otherwise too close to tell if one is within that margin. Signs are counted likewise. A percentage is null where the mean size is within the margin. Agreement between methods doesn't show that they're right.", "quantities": [{"quantity": "the lowest temperature at which one dose of the precursor by itself leaves a C atom a nm² in broken ligands, in K", "methods_and_checks": ["Our own mean-field simulations of thermal ALD on one face of the film, every 25 °C from 50 to 650 °C, with rate constants from plane-wave DFT: rev-vdW-DF2's structures and vibrations, and each functional's single points. Doses are 10 Pa of the precursor for 2 s and 100 Pa of each co-reactant for 10 s. optB88-vdW is close kin to rev-vdW-DF2, and RPBE has no dispersion, which can give a molecule a false barrier to landing. The model has only the film's own surface and buries free carbon only where a quantity says so, so it can miss the decomposition that ends a real window. It assumes that by-products never return, so that an uphill cycle can run, that a dose of Si or B limits itself, and that just one layer of a compound film can react in a cycle, and mixes freely. It also assumes that H and a co-reactant's own species don't crowd the precursor's, though in DFT's layers they do. Many windows rest on that, so a note gives rev-vdW-DF2's value with shared crowding where it differs. Each cycle has its own list of steps, whose choice can change a carbon-bearing precursor's growth hundreds of times, and decide whether there is any. A full layer can jam, since a step's products need their whole size in it, which can give a false lack of growth. Growth can be very sensitive to those sizes: making one residue 7% smaller cut one cycle's a hundredfold, and giving fragments that differ only in H their own sizes, in place of one, moved some onsets by over 200 K, in several functionals alike. Growth counts as the film's where it's near its composition, the precursor doesn't go on depositing with its residues, and no one foreign solid stays favoured, with over one atom a nm² of its foreign elements on the face, through all the doses (in unlimited growth, the precursor's) of the last cycle, or of most of the last ones where they swing. One usually is after some dose, so a real film may be impure. Growth doesn't count as self-limited where a longer dose of the precursor, or of a co-reactant with Al or Zn, was found to raise the deposit steeply, to several layers. All four functionals put every checked deposition from a halide, a carbonyl or RuO4 too far uphill, by about half of its enthalpy's mean size, so a lack of growth, or etching, may be false even where they agree. This model missed our pass mark against published processes (70% of each outcome right, and temperatures within 50 K, better than guessing their median and 75% in order). So did an earlier version, whose cases guided its changes. It ran at its own doses, on flat faces, and is fitted to no case, but wasn't built blind to any. Growth counted, self-limited or not, at any temperature that the paper tried, unless one foreign solid stayed favoured. The figures are rev-vdW-DF2's. Its new cases are too few for a pass. Of 6 processes that grew the metal, it grew it in 3, but all of those are just old cases with one more dose. In 6 that grew an oxide or a nitride, it grew no metal, but nothing else either. For 7 precursors, its temperatures of decomposition were a mean 219 K from the published ones (42% of the absolute temperature; +162 K with its sign), or 120 K (23%; +40 K) if their carbon can become graphite, against 85 K for guessing their median. Many of the published ones are only upper bounds, and one is disputed. On the old cases, which are no test of the changes, it grew the metal in 19 of the 24 that did (RPBE in 4, and rev-vdW-DF2 in 2 if every adsorbate crowds every other), and wrongly in 3 of the 11 that didn't. It was off by 78 K (16%; +58 K) in 18 lowest reported temperatures of growth, against 47 K for guessing, and by 267 K (50%; +255 K) in 8 of decomposition, or 126 K (24%; +37 K) with graphite, against 86 K. Temperatures outside 50 to 650 °C count as those ends, and without graphite 9 of the 15 precursors didn't decompose below 650 °C. Most of the processes that grew the metal burn the ligands of Ru, Rh or Ir, and none confirms the model's growth from a chloride, or of a silicide or an aluminide. The model also missed our pass mark on published processes for Co, Cu, Ni, Pt, W and four nitrides, with no silicide or aluminide among them. They were listed beforehand, but the model was then changed after runs on closely related cycles, and a few weren't calculated. In rev-vdW-DF2 it grew the metal in 13 of 15 that did (7 if every adsorbate crowds every other, and 4 in RPBE), though two of those were only a Cu precursor's own decomposition. The count stayed at 13 until more of nitrogen's steps were added, which made it 14, but that came after these results had been seen, so the gain is no test. It grew the metal in just 2 of 12 more that had been set aside as poorer tests. It grew a conducting nitride in 2 of 10 that did, and only from 450 °C. Of 28 that gave an oxide, another nitride or nothing, it wrongly grew the conductor in 11 (4 with that crowding), and nothing in 14. With O₂ or O₃ as the only co-reactant, all 12 processes of Co, Cu, Ni and W really gave oxides, but it gave the metal in 7. It was off by a mean 122 K (23% of the absolute temperature; +89 K with its sign) in 11 lowest reported temperatures of growth, most of all on the nitrides, against 79 K for guessing their median. In 11 temperatures of decomposition, many only bounds and none on Cu or Ni, it was off by 264 K (51%; +264 K), or 135 K (26%; +84 K) with graphite, against 66 K. Those figures count as 650 °C the 2 that didn't grow below that, and the 7 that didn't decompose (1 with graphite)."], "members": [{"member": "W((CH3)3CN)2(N(CH3)2)2", "note": "Perhaps lower in rev-vdW-DF2, r²SCAN+rVV10, optB88-vdW and RPBE. The precursor's carbon has no sink in the model's main runs, so any that stays shuts the face, and limits the growth by assumption. A lack of deposition by the precursor alone, or a window's upper end, is therefore no sign that it's stable. In the other limit, if its carbon can also become graphite with no barrier, which may be too easy, the precursor alone first goes on depositing at 450 °C in rev-vdW-DF2. Only bare C atoms and chains become graphite, so any other fragments can jam the face, and delay that by over 100 K.", "rev-vdW-DF2": 323.0, "r²SCAN+rVV10": 323.0, "optB88-vdW": 323.0, "RPBE": 323.0}, {"member": "W(C6H6)2", "note": "None up to 923 K in RPBE. Perhaps lower in rev-vdW-DF2, r²SCAN+rVV10 and optB88-vdW. The precursor's carbon has no sink in the model's main runs, so any that stays shuts the face, and limits the growth by assumption. A lack of deposition by the precursor alone, or a window's upper end, is therefore no sign that it's stable. In the other limit, if its carbon can also become graphite with no barrier, which may be too easy, the precursor alone first goes on depositing at 200 °C in rev-vdW-DF2. Only bare C atoms and chains become graphite, so any other fragments can jam the face, and delay that by over 100 K.", "rev-vdW-DF2": 323.0, "r²SCAN+rVV10": 323.0, "optB88-vdW": 323.0}, {"member": "W(CH3)6", "note": "None up to 923 K in RPBE. Perhaps lower in rev-vdW-DF2, r²SCAN+rVV10 and optB88-vdW. The precursor's carbon has no sink in the model's main runs, so any that stays shuts the face, and limits the growth by assumption. A lack of deposition by the precursor alone, or a window's upper end, is therefore no sign that it's stable. In the other limit, if its carbon can also become graphite with no barrier, which may be too easy, the precursor alone first goes on depositing at 100 °C in rev-vdW-DF2. Only bare C atoms and chains become graphite, so any other fragments can jam the face, and delay that by over 100 K.", "rev-vdW-DF2": 323.0, "r²SCAN+rVV10": 323.0, "optB88-vdW": 323.0}, {"member": "W(CO)6", "note": "None up to 923 K in RPBE. Perhaps lower in r²SCAN+rVV10 and optB88-vdW. The precursor's carbon has no sink in the model's main runs, so any that stays shuts the face, and limits the growth by assumption. A lack of deposition by the precursor alone, or a window's upper end, is therefore no sign that it's stable. In the other limit, if its carbon can also become graphite with no barrier, which may be too easy, the precursor alone still stops up to 650 °C in rev-vdW-DF2. Other residues, or fragments that don't reach bare C, can still shut the face, so that is no sign of stability either.", "rev-vdW-DF2": 548.0, "r²SCAN+rVV10": 323.0, "optB88-vdW": 323.0}, {"member": "WH2Cp2", "note": "Perhaps lower in rev-vdW-DF2, r²SCAN+rVV10, optB88-vdW and RPBE. As the precursor lands, a ligand already lets go of much of its hold on the metal, so its binding includes that, and its first barriers aren't those of the whole molecule. Whether a search finds such a form is partly chance, and can make similar precursors' binding differ by over 2 eV. The precursor's carbon has no sink in the model's main runs, so any that stays shuts the face, and limits the growth by assumption. A lack of deposition by the precursor alone, or a window's upper end, is therefore no sign that it's stable. In the other limit, if its carbon can also become graphite with no barrier, which may be too easy, the precursor alone first goes on depositing at 150 °C in rev-vdW-DF2. Only bare C atoms and chains become graphite, so any other fragments can jam the face, and delay that by over 100 K.", "rev-vdW-DF2": 323.0, "r²SCAN+rVV10": 323.0, "optB88-vdW": 323.0, "RPBE": 323.0}], "agreement": {"margin": 25.0, "all methods but RPBE": {"on_each_member's_sign": {"agree": 5, "disagree": 0}, "on_each_pair's_order": {"agree": 0, "disagree": 0, "too_close_to_tell": 10}}, "all methods": {"on_each_member's_sign": {"agree": 5, "disagree": 0}, "on_each_pair's_order": {"agree": 0, "disagree": 0, "too_close_to_tell": 10}}, "r²SCAN+rVV10 against rev-vdW-DF2": {"on_each_member's_sign": {"agree": 5, "disagree": 0}, "on_each_pair's_order": {"agree": 0, "disagree": 0, "too_close_to_tell": 10}, "mean_difference": -45.0, "mean_absolute_difference_as_percent_of_the_mean_size": 12.2, "mean_absolute_difference_in_changes_between_members_as_percent_of_their_mean_size": 100.0}, "optB88-vdW against rev-vdW-DF2": {"on_each_member's_sign": {"agree": 5, "disagree": 0}, "on_each_pair's_order": {"agree": 0, "disagree": 0, "too_close_to_tell": 10}, "mean_difference": -45.0, "mean_absolute_difference_as_percent_of_the_mean_size": 12.2, "mean_absolute_difference_in_changes_between_members_as_percent_of_their_mean_size": 100.0}, "RPBE against rev-vdW-DF2": {"on_each_member's_sign": {"agree": 2, "disagree": 0}, "on_each_pair's_order": {"agree": 0, "disagree": 0, "too_close_to_tell": 1}, "mean_difference": 0.0, "mean_absolute_difference_as_percent_of_the_mean_size": 0.0, "mean_absolute_difference_in_changes_between_members_as_percent_of_their_mean_size": null}}}, {"quantity": "the lowest temperature at which the precursor by itself goes on depositing if its carbon can also become graphite with no barrier, in K", "methods_and_checks": ["Our own mean-field simulations of thermal ALD on one face of the film, every 25 °C from 50 to 650 °C, with rate constants from plane-wave DFT: rev-vdW-DF2's structures and vibrations, and each functional's single points. Doses are 10 Pa of the precursor for 2 s and 100 Pa of each co-reactant for 10 s. optB88-vdW is close kin to rev-vdW-DF2, and RPBE has no dispersion, which can give a molecule a false barrier to landing. The model has only the film's own surface and buries free carbon only where a quantity says so, so it can miss the decomposition that ends a real window. It assumes that by-products never return, so that an uphill cycle can run, that a dose of Si or B limits itself, and that just one layer of a compound film can react in a cycle, and mixes freely. It also assumes that H and a co-reactant's own species don't crowd the precursor's, though in DFT's layers they do. Many windows rest on that, so a note gives rev-vdW-DF2's value with shared crowding where it differs. Each cycle has its own list of steps, whose choice can change a carbon-bearing precursor's growth hundreds of times, and decide whether there is any. A full layer can jam, since a step's products need their whole size in it, which can give a false lack of growth. Growth can be very sensitive to those sizes: making one residue 7% smaller cut one cycle's a hundredfold, and giving fragments that differ only in H their own sizes, in place of one, moved some onsets by over 200 K, in several functionals alike. Growth counts as the film's where it's near its composition, the precursor doesn't go on depositing with its residues, and no one foreign solid stays favoured, with over one atom a nm² of its foreign elements on the face, through all the doses (in unlimited growth, the precursor's) of the last cycle, or of most of the last ones where they swing. One usually is after some dose, so a real film may be impure. Growth doesn't count as self-limited where a longer dose of the precursor, or of a co-reactant with Al or Zn, was found to raise the deposit steeply, to several layers. All four functionals put every checked deposition from a halide, a carbonyl or RuO4 too far uphill, by about half of its enthalpy's mean size, so a lack of growth, or etching, may be false even where they agree. This model missed our pass mark against published processes (70% of each outcome right, and temperatures within 50 K, better than guessing their median and 75% in order). So did an earlier version, whose cases guided its changes. It ran at its own doses, on flat faces, and is fitted to no case, but wasn't built blind to any. Growth counted, self-limited or not, at any temperature that the paper tried, unless one foreign solid stayed favoured. The figures are rev-vdW-DF2's. Its new cases are too few for a pass. Of 6 processes that grew the metal, it grew it in 3, but all of those are just old cases with one more dose. In 6 that grew an oxide or a nitride, it grew no metal, but nothing else either. For 7 precursors, its temperatures of decomposition were a mean 219 K from the published ones (42% of the absolute temperature; +162 K with its sign), or 120 K (23%; +40 K) if their carbon can become graphite, against 85 K for guessing their median. Many of the published ones are only upper bounds, and one is disputed. On the old cases, which are no test of the changes, it grew the metal in 19 of the 24 that did (RPBE in 4, and rev-vdW-DF2 in 2 if every adsorbate crowds every other), and wrongly in 3 of the 11 that didn't. It was off by 78 K (16%; +58 K) in 18 lowest reported temperatures of growth, against 47 K for guessing, and by 267 K (50%; +255 K) in 8 of decomposition, or 126 K (24%; +37 K) with graphite, against 86 K. Temperatures outside 50 to 650 °C count as those ends, and without graphite 9 of the 15 precursors didn't decompose below 650 °C. Most of the processes that grew the metal burn the ligands of Ru, Rh or Ir, and none confirms the model's growth from a chloride, or of a silicide or an aluminide. The model also missed our pass mark on published processes for Co, Cu, Ni, Pt, W and four nitrides, with no silicide or aluminide among them. They were listed beforehand, but the model was then changed after runs on closely related cycles, and a few weren't calculated. In rev-vdW-DF2 it grew the metal in 13 of 15 that did (7 if every adsorbate crowds every other, and 4 in RPBE), though two of those were only a Cu precursor's own decomposition. The count stayed at 13 until more of nitrogen's steps were added, which made it 14, but that came after these results had been seen, so the gain is no test. It grew the metal in just 2 of 12 more that had been set aside as poorer tests. It grew a conducting nitride in 2 of 10 that did, and only from 450 °C. Of 28 that gave an oxide, another nitride or nothing, it wrongly grew the conductor in 11 (4 with that crowding), and nothing in 14. With O₂ or O₃ as the only co-reactant, all 12 processes of Co, Cu, Ni and W really gave oxides, but it gave the metal in 7. It was off by a mean 122 K (23% of the absolute temperature; +89 K with its sign) in 11 lowest reported temperatures of growth, most of all on the nitrides, against 79 K for guessing their median. In 11 temperatures of decomposition, many only bounds and none on Cu or Ni, it was off by 264 K (51%; +264 K), or 135 K (26%; +84 K) with graphite, against 66 K. Those figures count as 650 °C the 2 that didn't grow below that, and the 7 that didn't decompose (1 with graphite)."], "members": [{"member": "W((CH3)3CN)2(N(CH3)2)2", "note": "No temperature can be given in RPBE. The precursor's carbon has no sink in the model's main runs, so any that stays shuts the face, and limits the growth by assumption. A lack of deposition by the precursor alone, or a window's upper end, is therefore no sign that it's stable. In the other limit, if its carbon can also become graphite with no barrier, which may be too easy, the precursor alone first goes on depositing at 450 °C in rev-vdW-DF2. Only bare C atoms and chains become graphite, so any other fragments can jam the face, and delay that by over 100 K.", "rev-vdW-DF2": 723.0, "r²SCAN+rVV10": 798.0, "optB88-vdW": 723.0}, {"member": "W(C6H6)2", "note": "No temperature can be given in RPBE. The precursor's carbon has no sink in the model's main runs, so any that stays shuts the face, and limits the growth by assumption. A lack of deposition by the precursor alone, or a window's upper end, is therefore no sign that it's stable. In the other limit, if its carbon can also become graphite with no barrier, which may be too easy, the precursor alone first goes on depositing at 200 °C in rev-vdW-DF2. Only bare C atoms and chains become graphite, so any other fragments can jam the face, and delay that by over 100 K.", "rev-vdW-DF2": 473.0, "r²SCAN+rVV10": 498.0, "optB88-vdW": 423.0}, {"member": "W(CH3)6", "note": "No temperature can be given in RPBE. With shared crowding, 423 K. The precursor's carbon has no sink in the model's main runs, so any that stays shuts the face, and limits the growth by assumption. A lack of deposition by the precursor alone, or a window's upper end, is therefore no sign that it's stable. In the other limit, if its carbon can also become graphite with no barrier, which may be too easy, the precursor alone first goes on depositing at 100 °C in rev-vdW-DF2. Only bare C atoms and chains become graphite, so any other fragments can jam the face, and delay that by over 100 K.", "rev-vdW-DF2": 373.0, "r²SCAN+rVV10": 398.0, "optB88-vdW": 373.0}, {"member": "W(CO)6", "note": "No temperature can be given in rev-vdW-DF2, r²SCAN+rVV10, optB88-vdW and RPBE. The precursor's carbon has no sink in the model's main runs, so any that stays shuts the face, and limits the growth by assumption. A lack of deposition by the precursor alone, or a window's upper end, is therefore no sign that it's stable. In the other limit, if its carbon can also become graphite with no barrier, which may be too easy, the precursor alone still stops up to 650 °C in rev-vdW-DF2. Other residues, or fragments that don't reach bare C, can still shut the face, so that is no sign of stability either."}, {"member": "WH2Cp2", "note": "With shared crowding, 448 K. As the precursor lands, a ligand already lets go of much of its hold on the metal, so its binding includes that, and its first barriers aren't those of the whole molecule. Whether a search finds such a form is partly chance, and can make similar precursors' binding differ by over 2 eV. The precursor's carbon has no sink in the model's main runs, so any that stays shuts the face, and limits the growth by assumption. A lack of deposition by the precursor alone, or a window's upper end, is therefore no sign that it's stable. In the other limit, if its carbon can also become graphite with no barrier, which may be too easy, the precursor alone first goes on depositing at 150 °C in rev-vdW-DF2. Only bare C atoms and chains become graphite, so any other fragments can jam the face, and delay that by over 100 K.", "rev-vdW-DF2": 423.0, "r²SCAN+rVV10": 448.0, "optB88-vdW": 423.0, "RPBE": 373.0}], "agreement": {"margin": 25.0, "all methods but RPBE": {"on_each_member's_sign": {"agree": 4, "disagree": 0}, "on_each_pair's_order": {"agree": 5, "disagree": 0, "too_close_to_tell": 1}}, "all methods": {"on_each_member's_sign": {"agree": 4, "disagree": 0}, "on_each_pair's_order": {"agree": 5, "disagree": 0, "too_close_to_tell": 1}}, "r²SCAN+rVV10 against rev-vdW-DF2": {"on_each_member's_sign": {"agree": 4, "disagree": 0}, "on_each_pair's_order": {"agree": 6, "disagree": 0}, "mean_difference": 37.5, "mean_absolute_difference_as_percent_of_the_mean_size": 7.5, "mean_absolute_difference_in_changes_between_members_as_percent_of_their_mean_size": 13.6}, "optB88-vdW against rev-vdW-DF2": {"on_each_member's_sign": {"agree": 4, "disagree": 0}, "on_each_pair's_order": {"agree": 5, "disagree": 0, "too_close_to_tell": 1}, "mean_difference": -12.5, "mean_absolute_difference_as_percent_of_the_mean_size": 2.5, "mean_absolute_difference_in_changes_between_members_as_percent_of_their_mean_size": 13.6}}}, {"quantity": "the width of the film's window of self-limited growth up to 400 °C, in K (25 for each temperature in it)", "methods_and_checks": ["Our own mean-field simulations of thermal ALD on one face of the film, every 25 °C from 50 to 650 °C, with rate constants from plane-wave DFT: rev-vdW-DF2's structures and vibrations, and each functional's single points. Doses are 10 Pa of the precursor for 2 s and 100 Pa of each co-reactant for 10 s. optB88-vdW is close kin to rev-vdW-DF2, and RPBE has no dispersion, which can give a molecule a false barrier to landing. The model has only the film's own surface and buries free carbon only where a quantity says so, so it can miss the decomposition that ends a real window. It assumes that by-products never return, so that an uphill cycle can run, that a dose of Si or B limits itself, and that just one layer of a compound film can react in a cycle, and mixes freely. It also assumes that H and a co-reactant's own species don't crowd the precursor's, though in DFT's layers they do. Many windows rest on that, so a note gives rev-vdW-DF2's value with shared crowding where it differs. Each cycle has its own list of steps, whose choice can change a carbon-bearing precursor's growth hundreds of times, and decide whether there is any. A full layer can jam, since a step's products need their whole size in it, which can give a false lack of growth. Growth can be very sensitive to those sizes: making one residue 7% smaller cut one cycle's a hundredfold, and giving fragments that differ only in H their own sizes, in place of one, moved some onsets by over 200 K, in several functionals alike. Growth counts as the film's where it's near its composition, the precursor doesn't go on depositing with its residues, and no one foreign solid stays favoured, with over one atom a nm² of its foreign elements on the face, through all the doses (in unlimited growth, the precursor's) of the last cycle, or of most of the last ones where they swing. One usually is after some dose, so a real film may be impure. Growth doesn't count as self-limited where a longer dose of the precursor, or of a co-reactant with Al or Zn, was found to raise the deposit steeply, to several layers. All four functionals put every checked deposition from a halide, a carbonyl or RuO4 too far uphill, by about half of its enthalpy's mean size, so a lack of growth, or etching, may be false even where they agree. This model missed our pass mark against published processes (70% of each outcome right, and temperatures within 50 K, better than guessing their median and 75% in order). So did an earlier version, whose cases guided its changes. It ran at its own doses, on flat faces, and is fitted to no case, but wasn't built blind to any. Growth counted, self-limited or not, at any temperature that the paper tried, unless one foreign solid stayed favoured. The figures are rev-vdW-DF2's. Its new cases are too few for a pass. Of 6 processes that grew the metal, it grew it in 3, but all of those are just old cases with one more dose. In 6 that grew an oxide or a nitride, it grew no metal, but nothing else either. For 7 precursors, its temperatures of decomposition were a mean 219 K from the published ones (42% of the absolute temperature; +162 K with its sign), or 120 K (23%; +40 K) if their carbon can become graphite, against 85 K for guessing their median. Many of the published ones are only upper bounds, and one is disputed. On the old cases, which are no test of the changes, it grew the metal in 19 of the 24 that did (RPBE in 4, and rev-vdW-DF2 in 2 if every adsorbate crowds every other), and wrongly in 3 of the 11 that didn't. It was off by 78 K (16%; +58 K) in 18 lowest reported temperatures of growth, against 47 K for guessing, and by 267 K (50%; +255 K) in 8 of decomposition, or 126 K (24%; +37 K) with graphite, against 86 K. Temperatures outside 50 to 650 °C count as those ends, and without graphite 9 of the 15 precursors didn't decompose below 650 °C. Most of the processes that grew the metal burn the ligands of Ru, Rh or Ir, and none confirms the model's growth from a chloride, or of a silicide or an aluminide. The model also missed our pass mark on published processes for Co, Cu, Ni, Pt, W and four nitrides, with no silicide or aluminide among them. They were listed beforehand, but the model was then changed after runs on closely related cycles, and a few weren't calculated. In rev-vdW-DF2 it grew the metal in 13 of 15 that did (7 if every adsorbate crowds every other, and 4 in RPBE), though two of those were only a Cu precursor's own decomposition. The count stayed at 13 until more of nitrogen's steps were added, which made it 14, but that came after these results had been seen, so the gain is no test. It grew the metal in just 2 of 12 more that had been set aside as poorer tests. It grew a conducting nitride in 2 of 10 that did, and only from 450 °C. Of 28 that gave an oxide, another nitride or nothing, it wrongly grew the conductor in 11 (4 with that crowding), and nothing in 14. With O₂ or O₃ as the only co-reactant, all 12 processes of Co, Cu, Ni and W really gave oxides, but it gave the metal in 7. It was off by a mean 122 K (23% of the absolute temperature; +89 K with its sign) in 11 lowest reported temperatures of growth, most of all on the nitrides, against 79 K for guessing their median. In 11 temperatures of decomposition, many only bounds and none on Cu or Ni, it was off by 264 K (51%; +264 K), or 135 K (26%; +84 K) with graphite, against 66 K. Those figures count as 650 °C the 2 that didn't grow below that, and the 7 that didn't decompose (1 with graphite)."], "members": [{"member": "W((CH3)3CN)2(N(CH3)2)2", "note": "The precursor's carbon has no sink in the model's main runs, so any that stays shuts the face, and limits the growth by assumption. A lack of deposition by the precursor alone, or a window's upper end, is therefore no sign that it's stable. In the other limit, if its carbon can also become graphite with no barrier, which may be too easy, the precursor alone first goes on depositing at 450 °C in rev-vdW-DF2. Only bare C atoms and chains become graphite, so any other fragments can jam the face, and delay that by over 100 K.", "rev-vdW-DF2": 0.0, "r²SCAN+rVV10": 0.0, "optB88-vdW": 0.0, "RPBE": 0.0}, {"member": "W(C6H6)2", "note": "The precursor's carbon has no sink in the model's main runs, so any that stays shuts the face, and limits the growth by assumption. A lack of deposition by the precursor alone, or a window's upper end, is therefore no sign that it's stable. In the other limit, if its carbon can also become graphite with no barrier, which may be too easy, the precursor alone first goes on depositing at 200 °C in rev-vdW-DF2. Only bare C atoms and chains become graphite, so any other fragments can jam the face, and delay that by over 100 K.", "rev-vdW-DF2": 0.0, "r²SCAN+rVV10": 0.0, "optB88-vdW": 0.0, "RPBE": 0.0}, {"member": "W(CH3)6", "note": "The precursor's carbon has no sink in the model's main runs, so any that stays shuts the face, and limits the growth by assumption. A lack of deposition by the precursor alone, or a window's upper end, is therefore no sign that it's stable. In the other limit, if its carbon can also become graphite with no barrier, which may be too easy, the precursor alone first goes on depositing at 100 °C in rev-vdW-DF2. Only bare C atoms and chains become graphite, so any other fragments can jam the face, and delay that by over 100 K.", "rev-vdW-DF2": 0.0, "r²SCAN+rVV10": 0.0, "optB88-vdW": 0.0, "RPBE": 0.0}, {"member": "W(CO)6", "note": "The precursor's carbon has no sink in the model's main runs, so any that stays shuts the face, and limits the growth by assumption. A lack of deposition by the precursor alone, or a window's upper end, is therefore no sign that it's stable. In the other limit, if its carbon can also become graphite with no barrier, which may be too easy, the precursor alone still stops up to 650 °C in rev-vdW-DF2. Other residues, or fragments that don't reach bare C, can still shut the face, so that is no sign of stability either.", "rev-vdW-DF2": 0.0, "r²SCAN+rVV10": 0.0, "optB88-vdW": 0.0, "RPBE": 0.0}, {"member": "WBr5", "note": "WBr4 (which is assumed to be as volatile as WCl4) leaves as fast as its vapour pressure in the model allows at 150 °C in rev-vdW-DF2; 200 °C in optB88-vdW. That rate is an upper bound, and the pressure can be several powers of ten off, so any etching, onset or end of growth there is unsure. Up to 400 °C the film is etched as WBr4 (which is assumed to be as volatile as WCl4) in only some functionals (375 to 400 °C in RPBE), so that may be their error.", "rev-vdW-DF2": 0.0, "r²SCAN+rVV10": 0.0, "optB88-vdW": 0.0, "RPBE": 0.0}, {"member": "WCl5", "note": "WCl4 leaves as fast as its vapour pressure in the model allows at 125 °C in rev-vdW-DF2; 75 °C in r²SCAN+rVV10; 150 °C in optB88-vdW. That rate is an upper bound, and the pressure can be several powers of ten off, so any etching, onset or end of growth there is unsure. Up to 400 °C the film is etched as WCl4 in only some functionals (350 to 400 °C in RPBE), so that may be their error.", "rev-vdW-DF2": 0.0, "r²SCAN+rVV10": 0.0, "optB88-vdW": 0.0, "RPBE": 0.0}, {"member": "WCl6", "note": "WCl5 leaves as fast as its vapour pressure in the model allows at 50 °C in optB88-vdW. That rate is an upper bound, and the pressure can be several powers of ten off, so any etching, onset or end of growth there is unsure. Up to 400 °C the film is etched as WCl5 in only some functionals (375 to 400 °C in RPBE), so that may be their error. Up to 400 °C the film is etched as WCl4 in only some functionals (350 °C in RPBE), so that may be their error.", "rev-vdW-DF2": 0.0, "r²SCAN+rVV10": 0.0, "optB88-vdW": 0.0, "RPBE": 0.0}, {"member": "WF6", "rev-vdW-DF2": 0.0, "r²SCAN+rVV10": 0.0, "optB88-vdW": 0.0, "RPBE": 0.0}, {"member": "WH2Cp2", "note": "As the precursor lands, a ligand already lets go of much of its hold on the metal, so its binding includes that, and its first barriers aren't those of the whole molecule. Whether a search finds such a form is partly chance, and can make similar precursors' binding differ by over 2 eV. The precursor's carbon has no sink in the model's main runs, so any that stays shuts the face, and limits the growth by assumption. A lack of deposition by the precursor alone, or a window's upper end, is therefore no sign that it's stable. In the other limit, if its carbon can also become graphite with no barrier, which may be too easy, the precursor alone first goes on depositing at 150 °C in rev-vdW-DF2. Only bare C atoms and chains become graphite, so any other fragments can jam the face, and delay that by over 100 K.", "rev-vdW-DF2": 0.0, "r²SCAN+rVV10": 0.0, "optB88-vdW": 0.0, "RPBE": 0.0}, {"member": "WO2Cl2", "note": "In rev-vdW-DF2 WO2Cl2's dose is over 10,000 times its vapour pressure at 50 °C, so it would probably just condense there. The model doesn't let it, so any growth there may be false. Near or below the simulated amounts of O*, DFT's layers rebuild the face or react, so their saturation is unsure, and a real face may go on reacting.", "rev-vdW-DF2": 0.0, "r²SCAN+rVV10": 0.0, "optB88-vdW": 0.0, "RPBE": 0.0}, {"member": "WOCl4", "note": "WCl4 leaves as fast as its vapour pressure in the model allows at 75 °C in r²SCAN+rVV10. That rate is an upper bound, and the pressure can be several powers of ten off, so any etching, onset or end of growth there is unsure. Up to 400 °C the film is etched as WOCl3 in only some functionals (400 °C in RPBE), so that may be their error.", "rev-vdW-DF2": 0.0, "r²SCAN+rVV10": 0.0, "optB88-vdW": 0.0, "RPBE": 0.0}, {"member": "WOF4", "note": "WO2F2 leaves as fast as its vapour pressure in the model allows at 200 to 250 °C in r²SCAN+rVV10; 175 to 200 °C in optB88-vdW. That rate is an upper bound, and the pressure can be several powers of ten off, so any etching, onset or end of growth there is unsure. Near or below the simulated amounts of O*, DFT's layers rebuild the face or react, so their saturation is unsure, and a real face may go on reacting.", "rev-vdW-DF2": 0.0, "r²SCAN+rVV10": 0.0, "optB88-vdW": 0.0, "RPBE": 0.0}], "agreement": {"margin": 25.0, "all methods but RPBE": {"on_each_member's_sign": {"agree": 0, "disagree": 0, "too_close_to_tell": 12}, "on_each_pair's_order": {"agree": 0, "disagree": 0, "too_close_to_tell": 66}}, "all methods": {"on_each_member's_sign": {"agree": 0, "disagree": 0, "too_close_to_tell": 12}, "on_each_pair's_order": {"agree": 0, "disagree": 0, "too_close_to_tell": 66}}, "r²SCAN+rVV10 against rev-vdW-DF2": {"on_each_member's_sign": {"agree": 0, "disagree": 0, "too_close_to_tell": 12}, "on_each_pair's_order": {"agree": 0, "disagree": 0, "too_close_to_tell": 66}, "mean_difference": 0.0, "mean_absolute_difference_as_percent_of_the_mean_size": null, "mean_absolute_difference_in_changes_between_members_as_percent_of_their_mean_size": null}, "optB88-vdW against rev-vdW-DF2": {"on_each_member's_sign": {"agree": 0, "disagree": 0, "too_close_to_tell": 12}, "on_each_pair's_order": {"agree": 0, "disagree": 0, "too_close_to_tell": 66}, "mean_difference": 0.0, "mean_absolute_difference_as_percent_of_the_mean_size": null, "mean_absolute_difference_in_changes_between_members_as_percent_of_their_mean_size": null}, "RPBE against rev-vdW-DF2": {"on_each_member's_sign": {"agree": 0, "disagree": 0, "too_close_to_tell": 12}, "on_each_pair's_order": {"agree": 0, "disagree": 0, "too_close_to_tell": 66}, "mean_difference": 0.0, "mean_absolute_difference_as_percent_of_the_mean_size": null, "mean_absolute_difference_in_changes_between_members_as_percent_of_their_mean_size": null}}}]}